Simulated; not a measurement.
{"subject": "Segregation of Si to the Σ5 (310)[001] symmetric tilt boundary of Al (fcc)", "series": ["Guests at the Σ5 (310)[001] symmetric tilt boundary of Al (fcc), in which the guest changes", "Si at the grain boundaries of Al (fcc), in which the boundary changes", "Si at the Σ5 (310)[001] symmetric tilt boundary of fcc metals, in which the host changes"], "method": "Plane-wave PAW r²SCAN, at a cutoff of 300 eV, with no spin–orbit coupling, zero-point energy or entropy. The periodic cell has 176 sites and one guest for every 1.01 nm² of the boundary, 10.2 Å from its images. Its size is fixed, and its second boundary, whose atoms are held, is 14.3 Å away. The learned potential PET-MAD proposed forms at the boundary from 54 starts. r²SCAN relaxed 8 of those forms, mostly the likeliest to be lowest. The perfect crystal, in a cell of 256 sites, was searched likewise. The starts had the guest both on sites and in holes, and an atom that it replaces goes to the perfect crystal. A guest beside a vacancy wasn't tried, and a large one may lie lower there. Relaxations ran to 0.015 eV/Å, looser than the program's default, on 4 k-points with a Gaussian smearing of 0.25 eV. Each energy is a single point on 19 k-points, at a smearing of 0.15 eV, with a search for lower electronic states, extrapolated to no smearing. In those the program solves a few k-points and interpolates to the rest, which isn't its default, and the search's trials take a coarser mesh. The other cells' meshes are about as dense. The other methods are such single points on r²SCAN's lowest structures, scaled to their own volume of Al: PBEsol (300 eV, lengths × 1.0048) and RPBE (300 eV, lengths × 1.0177). Neighbours are an element's atoms up to 1.25 times as far as its nearest. A Bader charge is left out where the program warned that the basins are ill-defined. A segregation energy is a form's energy less that of the guest's lowest form in the perfect crystal, so a negative one means that the boundary binds it. Whether the guest would dissolve or precipitate isn't tested.", "known_errors": "In our tests on 14 cases in metals, twice the area moved the lowest segregation energy by 0.04 eV on average (6% of the mean size, and at most 0.20 eV), and the change in the work of separation by 0.05 eV on average (5% of the mean size, and at most 0.39 eV). Harder searches on other potentials found a form over 0.05 eV lower, in the bulk or at the boundary, in none of 40 random cases, and on the faces in 1 of 40.", "lab_check": "This sort missed its lab check, of segregation energies in metals. Differences between guests' enthalpies in one metal were off by 0.43 eV, or 139% of their measured size. The median of three of our higher-energy boundaries stood for a polycrystal. Ours is the lowest site's energy at 0 K, while a measurement is made hot, and averages over many sites.", "clean_boundary": {"method": "r²SCAN", "crystal": "fcc", "sigma": 5, "disorientation_deg": 36.87, "energy_J_m2": 0.631, "excess_volume_A": 0.43, "work_of_separation_J_m2": 1.7, "roomiest_hole_radius_A": 2.3, "roomiest_hole_radius_in_the_bulk_A": 2.0, "repeat_in_coincidence_cells": 1, "found_by": "A search of 11,416 trials on interatomic potentials, ranked by the learned PET-MAD, varied the grains' slide, the boundary's number of atoms and its repeat, at the crystal's composition. r²SCAN relaxed the lowest candidates, and this is the lowest of those that ended soundly, or the simplest that ties with it."}, "in_the_perfect_crystal": [{"form": "in place of Al", "r²SCAN": {"site_without_the_guest": {"neighbours": "12 Al at a mean 2.82 Å", "Voronoi_volume_A3": 15.9}, "guest_to_neighbours_A": {"Al": [2.81, 2.81, 2.81, 2.81, 2.81, 2.81, 2.81, 2.81, 2.81, 2.81, 2.81, 2.81]}, "guest_Voronoi_volume_A3": 15.7, "largest_move_of_the_host_A": 0.02, "guest_Bader_charge_e": -1.62}}], "at_the_boundary": [{"form": "in place of Al, 1.3 Å from the plane", "such_places_per_nm2": 7.93, "r²SCAN": {"site_without_the_guest": {"neighbours": "10 Al at a mean 2.79 Å", "Voronoi_volume_A3": 16.9}, "guest_to_neighbours_A": {"Al": [2.53, 2.66, 2.67, 2.67, 2.7, 2.78, 2.78, 2.8, 3.02, 3.04]}, "guest_Voronoi_volume_A3": 16.3, "largest_move_of_the_host_A": 0.11, "guest_Bader_charge_e": -2.08, "segregation_energy_eV": -0.29}}, {"form": "in place of Al, on the plane", "such_places_per_nm2": 3.96, "r²SCAN": {"site_without_the_guest": {"neighbours": "10 Al at a mean 2.77 Å", "Voronoi_volume_A3": 16.3}, "guest_to_neighbours_A": {"Al": [2.69, 2.69, 2.69, 2.7, 2.71, 2.72, 2.75, 2.77, 2.86, 2.86]}, "guest_Voronoi_volume_A3": 15.7, "largest_move_of_the_host_A": 0.07, "segregation_energy_eV": -0.27}}, {"form": "in place of Al, 1.8 Å from the plane", "such_places_per_nm2": 7.93, "r²SCAN": {"site_without_the_guest": {"neighbours": "11 Al at a mean 2.84 Å", "Voronoi_volume_A3": 17.2}, "guest_to_neighbours_A": {"Al": [2.71, 2.71, 2.71, 2.76, 2.76, 2.76, 2.79, 2.79, 2.8, 2.81]}, "guest_Voronoi_volume_A3": 16.6, "largest_move_of_the_host_A": 0.21, "segregation_energy_eV": -0.17}}, {"form": "in place of Al, 2.4 Å from the plane", "such_places_per_nm2": 7.93, "r²SCAN": {"site_without_the_guest": {"neighbours": "12 Al at a mean 2.87 Å", "Voronoi_volume_A3": 16.6}, "guest_to_neighbours_A": {"Al": [2.65, 2.73, 2.74, 2.75, 2.76, 2.77, 2.77, 2.79, 2.8, 2.81]}, "guest_Voronoi_volume_A3": 16.3, "largest_move_of_the_host_A": 0.26, "segregation_energy_eV": -0.11}}, {"form": "in place of Al, 3.0 Å from the plane", "such_places_per_nm2": 7.93, "r²SCAN": {"site_without_the_guest": {"neighbours": "12 Al at a mean 2.85 Å", "Voronoi_volume_A3": 16.3}, "guest_to_neighbours_A": {"Al": [2.67, 2.68, 2.75, 2.75, 2.75, 2.76, 2.82, 2.82, 2.83, 2.84, 2.94]}, "guest_Voronoi_volume_A3": 15.9, "largest_move_of_the_host_A": 0.25, "segregation_energy_eV": -0.06}}, {"form": "in place of Al, 3.7 Å from the plane (the tightest site)", "such_places_per_nm2": 7.93, "r²SCAN": {"site_without_the_guest": {"neighbours": "12 Al at a mean 2.82 Å", "Voronoi_volume_A3": 15.9}, "guest_to_neighbours_A": {"Al": [2.74, 2.75, 2.76, 2.76, 2.78, 2.78, 2.79, 2.85, 2.86, 2.87, 2.87, 2.88]}, "guest_Voronoi_volume_A3": 15.6, "largest_move_of_the_host_A": 0.05, "segregation_energy_eV": -0.04}}, {"form": "in place of Al, 0.7 Å from the plane (the roomiest site)", "such_places_per_nm2": 3.96, "r²SCAN": {"site_without_the_guest": {"neighbours": "14 Al at a mean 3.08 Å", "Voronoi_volume_A3": 19.9}, "guest_off_that_site_A": 0.69, "guest_to_neighbours_A": {"Al": [2.69, 2.75, 2.75, 2.76, 2.76, 2.84, 2.85, 2.86, 3.26, 3.27]}, "guest_Voronoi_volume_A3": 19.1, "largest_move_of_the_host_A": 0.14, "segregation_energy_eV": 0.04}}], "lowest_form": {"segregation_energy_eV": {"r²SCAN": -0.29, "PBEsol": -0.21, "RPBE": -0.21}, "agreement": "The methods agree on the sign. In r²SCAN, PBEsol and RPBE the boundary binds the guest. They span 0.08 eV, or 28% of the largest."}, "cohesion": {"method": "The cell is parted at the weakest cut that was found for the clean boundary (others may be as weak) by 13 Å of vacuum, with a dipole correction, and relaxed. The change in the work of separation is the guest's energy on the faces less that in its lowest form at the boundary (Rice and Wang's measure), so a positive one strengthens it and a negative one embrittles it. This is ideal brittle parting, with no plasticity, and it matters only as far as the guest gathers there. r²SCAN relaxed 4 of the potential's forms on the faces.", "lab_check": "This sort passed its lab check, of the sign of a guest's effect on cohesion in metals. Most of those measurements are loose, and the size of the change is unchecked.", "with_the_guest_in_its_lowest_form_on_or_just_under_either_face": {"form": "added, 0.4 Å beyond the outermost plane of a face", "r²SCAN": {"guest_to_neighbours_A": {"Al": [2.6, 2.66, 2.66, 2.66, 2.66, 2.67]}, "largest_move_of_the_host_A": 0.13, "guest_Bader_charge_e": -1.89, "change_in_work_function_eV": 0.06, "segregation_energy_eV": -0.54}, "change_in_work_of_separation_eV_per_guest": {"r²SCAN": -0.25, "PBEsol": -0.17, "RPBE": -0.24}, "at_this_coverage": {"r²SCAN": {"J_m2": -0.04, "percent_of_the_clean_work": -2.3}}, "agreement": "The methods agree on the sign. In r²SCAN, PBEsol and RPBE it lowers the work of separation of the boundary. They span 0.08 eV, or 32% of the largest."}, "with_the_guest_left_where_that_cut_finds_it": {"form": "in place of Al, 0.2 Å beneath the outermost plane of a face", "r²SCAN": {"site_without_the_guest": {"neighbours": "6 Al at a mean 2.76 Å"}, "guest_to_neighbours_A": {"Al": [2.58, 2.65, 2.65, 2.65, 2.69, 2.69]}, "largest_move_of_the_host_A": 0.08, "guest_Bader_charge_e": -1.98, "change_in_work_function_eV": 0.04, "segregation_energy_eV": -0.54}, "change_in_work_of_separation_eV_per_guest": {"r²SCAN": -0.24, "PBEsol": -0.15, "RPBE": -0.22}, "at_this_coverage": {"r²SCAN": {"J_m2": -0.04, "percent_of_the_clean_work": -2.2}}, "agreement": "The methods agree on the sign. In r²SCAN, PBEsol and RPBE it lowers the work of this parting, which isn't the easiest. They span 0.09 eV, or 38% of the largest."}}, "structure": {"about": "The lowest form at the boundary, relaxed in r²SCAN, in Å, from the guest outwards. The boundary is normal to z.", "cell": [[7.989, 6.316, 0.0], [-7.989, 6.316, 0.0], [0.0, 0.0, 28.652]], "atoms": "Si 0.00 0.00 0.00; Al 0.00 -0.03 2.53; Al 0.00 -2.47 -1.00; Al -1.99 -0.64 -1.66; Al 1.99 -0.64 -1.66; Al 0.00 1.29 -2.37; Al 1.99 1.90 -0.43; Al -1.99 1.90 -0.43; Al 0.00 2.46 1.34; Al -2.02 -1.82 1.33; Al 2.02 -1.82 1.35; Al 0.00 -1.25 -3.58; Al 0.00 3.80 -1.02; Al -4.01 -0.03 0.06; Al 4.01 -0.03 0.06; Al 0.00 -3.86 1.35; Al 1.98 1.92 3.13; Al -1.99 1.92 3.13; Al 0.00 -2.49 3.70; Al 1.99 0.64 -4.22; Al -2.01 0.64 -4.22; Al 1.99 -3.14 -2.93; Al -2.00 -3.14 -2.94; Al 1.99 3.17 -2.94; Al -2.00 3.17 -2.94; Al -3.99 -0.02 2.64; Al 3.99 -0.02 2.64; Al 3.99 1.29 -2.37; Al -4.00 1.29 -2.37; Al 4.00 -2.51 -1.03; Al 1.98 -0.64 4.36; Al -4.00 -2.51 -1.02; Al -1.99 -0.63 4.36; Al 2.00 -4.39 -0.44; Al -2.00 -4.39 -0.45; Al -3.98 2.45 1.35; Al 3.99 2.45 1.35; Al 2.00 4.51 1.39; Al -1.99 4.52 1.39; Al -0.01 1.28 5.05; Al 0.00 3.82 3.72; Al -0.01 2.54 -4.86; Al 3.98 -1.25 -3.59; Al -4.00 -1.25 -3.59; Al -0.01 -5.02 -2.36; Al 2.00 -4.39 3.14; Al -2.00 -4.39 3.14; Al 3.99 -2.50 3.72; Al -4.00 -2.50 3.72; Al 1.99 -1.87 -5.48; Al -0.01 0.02 -6.13; Al -2.01 -1.88 -5.48; Al -0.01 -3.77 -4.86; Al -0.01 5.06 -3.59; Al 5.99 -0.65 -1.69; Al -5.99 -0.64 -1.69; Al 0.00 6.29 0.07; Al -0.01 -1.25 6.28; Al 3.98 1.29 5.07; Al -4.00 1.29 5.06; Al 1.99 -3.14 5.64; Al -2.00 -3.14 5.64; Al 1.99 3.17 5.64; Al -2.00 3.17 5.64; Al 3.99 2.54 -4.86; Al -4.00 2.54 -4.86; Al 0.00 6.30 2.64; Al -0.01 -5.02 5.07; Al 1.99 0.64 6.92; Al -2.00 0.64 6.92; Al 1.98 1.92 -6.75; Al -2.01 1.91 -6.75; Al 3.99 0.02 -6.13; Al -4.00 0.02 -6.13; Al 1.99 4.44 -5.48; Al -2.01 4.44 -5.48; Al 5.98 0.64 -4.22; Al -6.00 0.64 -4.22; Al 5.99 -0.64 4.39; Al -5.99 -0.64 4.39; Al 3.98 -1.25 6.29; Al -4.00 -1.25 6.29; Al -0.01 -2.50 -7.39; Al -0.01 2.54 7.55; Al -0.01 5.06 6.29; Al 1.98 -0.61 -8.02; Al -2.01 -0.61 -8.02; Al 1.98 -4.40 -6.75; Al -2.01 -4.40 -6.75; Al -0.01 3.82 -7.39; Al -0.01 -3.77 7.56; Al 1.99 -1.87 8.18; Al -2.00 -1.87 8.18; Al 3.98 -2.50 -7.39; Al -0.02 1.28 -8.67; Al -4.01 -2.50 -7.39; Al -0.01 -6.30 -6.13; Al -0.01 0.02 8.83; Al 3.99 2.54 7.56; Al -4.00 2.54 7.56; Al 5.98 0.64 6.92; Al -6.00 0.64 6.92; Al 1.99 4.44 8.18; Al -2.01 4.44 8.18; Al 3.98 1.28 -8.67; Al -4.01 1.28 -8.67; Al 3.98 0.02 8.83; Al -4.01 0.02 8.83; Al 1.98 1.91 9.45; Al -2.01 1.91 9.45; Al 1.98 -3.15 -9.25; Al 1.98 3.16 -9.25; Al -2.01 -3.15 -9.25; Al -2.01 3.17 -9.25; Al -0.02 -1.22 -9.93; Al 5.98 -0.61 -8.02; Al -0.02 -5.03 -8.67; Al -6.01 -0.61 -8.02; Al -0.02 -2.50 10.09; Al 1.98 -4.40 9.45; Al -2.01 -4.40 9.45; Al 3.98 -1.22 -9.93; Al -4.01 -1.22 -9.93; Al -0.02 3.81 10.09; Al 1.98 0.64 -10.59; Al -2.02 0.64 -10.60; Al -0.01 -6.30 8.83; Al 1.98 -0.60 10.72; Al -2.01 -0.60 10.72; Al 3.98 -2.50 10.09; Al -4.01 -2.50 10.09; Al -0.02 5.09 -9.93; Al -0.02 1.28 11.37; Al -0.02 2.53 -11.18; Al -0.02 -3.78 -11.18; Al 1.98 -1.84 -11.69; Al -2.02 -1.84 -11.69; Al 3.98 1.28 11.37; Al -4.01 1.28 11.37; Al 3.97 2.53 -11.18; Al -4.01 2.53 -11.18; Al 5.97 0.64 -10.59; Al -6.01 0.64 -10.59; Al 5.98 -0.61 10.72; Al -6.01 -0.61 10.72; Al -0.02 -5.04 11.38; Al 1.98 -3.15 11.95; Al 1.98 3.16 11.95; Al -2.01 -3.15 11.95; Al -2.01 3.16 11.95; Al 1.98 4.48 -11.69; Al -2.02 4.48 -11.69; Al -0.02 -1.22 12.63; Al -0.02 -0.06 -12.98; Al 1.98 2.00 -12.98; Al -2.02 2.00 -12.98; Al 3.98 -1.22 12.63; Al -4.01 -1.22 12.63; Al 1.98 0.64 13.30; Al -2.02 0.64 13.29; Al 3.97 -0.06 -12.98; Al -4.01 -0.06 -12.98; Al -0.02 5.09 12.63; Al 1.98 -4.32 -12.98; Al -2.02 -4.32 -12.98; Al -0.02 2.53 13.88; Al -0.02 -3.78 13.88; Al -0.02 6.26 -12.98; Al 1.98 -1.84 -14.26; Al -2.02 -1.84 -14.26; Al 5.97 0.64 13.30; Al -6.01 0.64 13.29; Al 3.97 2.53 13.88; Al -4.01 2.53 13.88; Al 1.98 4.48 -14.26; Al -2.02 4.48 -14.26"}, "run_times": ["relaxations with the learned potential PET-MAD, which propose the guest's sites, 3 runs (176 to 256 atoms): 325 to 508 s each on 16 vCPUs (AMD EPYC).", "r²SCAN relaxation, 20 runs (176 to 257 atoms): 44 to 252 s each on 8 vCPUs (AMD EPYC, Intel Xeon).", "r²SCAN single point, with a search for lower electronic states, in the DFT code (256 atoms): 177 s on 32 vCPUs (Intel Xeon).", "r²SCAN single point, with a search for lower electronic states, in the DFT code, 5 runs (176 to 256 atoms): 19 to 27 s each on one H100.", "PBEsol stresses of the perfect crystal, for its lattice, in the DFT code (1 atoms): 4 s on 16 vCPUs (AMD EPYC).", "PBEsol single point, with a search for lower electronic states, in the DFT code, 5 runs (176 to 256 atoms): 13 to 22 s each on one H100.", "RPBE stresses of the perfect crystal, for its lattice, in the DFT code (1 atoms): 4 s on 16 vCPUs (AMD EPYC).", "RPBE single point, with a search for lower electronic states, in the DFT code, 5 runs (176 to 256 atoms): 14 to 18 s each on one H100.", "r²SCAN single point, with a search for lower electronic states, in the DFT code, 8 runs (176 atoms): 148 to 276 s each on 16 vCPUs (AMD EPYC, Intel Xeon).", "PBEsol single point, with a search for lower electronic states, in the DFT code, 2 runs (176 atoms): 172 to 283 s each on 16 vCPUs (Intel Xeon).", "RPBE single point, with a search for lower electronic states, in the DFT code, 2 runs (176 atoms): 108 to 114 s each on 16 vCPUs (AMD EPYC)."]}